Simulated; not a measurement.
{"material": "P4/nmm SnO(001) on Cmc2₁ Ca₃Ti₂O₇(100)", "family": "junctions of semiconductors and insulators", "design": {"substrate": "Ca3Ti2O7", "film": "SnO", "fit": 1}, "method": "One abrupt interface between two stoichiometric slabs in vacuum, at 0 K, with the film strained to the substrate. Indices are on the axes of each space group's standard setting. Each crystal was relaxed beforehand in r²SCAN+rVV10 in VASP. The learned potential PET-MAD ranked its faces and endings, and with D3 chose the arrangement, and but for magnetic metals and some other magnets set the film's thinning and inner displacements and each slab's far face, which DFT holds as they are. r²SCAN+rVV10 in our DFT code (PAW, 480 eV, dipole correction) relaxed up to 6 Å on each side of the interface, and the same atoms of each slab alone, for up to three pairs of endings. The values are those of the pair with the highest work of separation less the cost of its two cuts, which is the potential's less what the bare slabs gain in DFT. Band edges are those of the unstrained bulk crystals in HSE06, plus any spin–orbit shift from r²SCAN in VASP, lined up by the atoms' potentials in each slab's middle, and followed to the interface along any field there.", "check_against_measurements": {"summary": "The valence offsets were compared with published measurements on 103 pairs, whatever face was measured, and the conduction offsets on 40, many of them derived from measured gaps. They were 0.91 and 0.93 eV off (root mean square). Half of the valence offsets were within 0.38 eV, but 19 missed by over 1 eV, and the worst by 3.9 eV. Sorted afterwards, those with a face that is said to be made neutral by a partly filled plane, or with a warning of a field, did no better than predicting no change, and those with a gap of over 6 eV were about 1.2 eV off. The work and the dipole are unchecked. About a fifth of the library was added after this comparison: most of its magnets, ordered alloys and semimetals, every crystal of over 24 atoms, and those with Pr, Nd or a noble gas.", "properties": {"valence offset": {"bar": "missed, with a mean error in a change of 0.92 eV, against a bar of 0.35 and 1.76 for predicting no change", "least_change_taken_as_resolved": "0.95 eV"}, "conduction offset": {"bar": "missed, with a mean error in a change of 0.70 eV, against a bar of 0.35 and 1.42 for predicting no change", "least_change_taken_as_resolved": "0.95 eV"}}}, "known_limit": "Our DFT code often warns that a k-mesh, which is shifted off Γ, lacks the crystal's symmetry. For 107 bulk crystals with that warning, the HSE06 gaps were within 0.1 eV of VASP's. Its effect on the slabs is untested.", "warnings": ["Nothing tests how far the two crystals would react in time, or whether this interface could be grown. Other faces, endings or oxygen contents can give very different values."], "caution": "Some of these results are doubtful; see the notes after them.", "substrate": {"formula": "Ca3Ti2O7", "space_group": "Cmc2_1", "lattice_lengths_A": [19.41, 5.4, 5.436], "face": "(100)", "cells_in_the_ending": 1, "outer_planes_before_relaxing": "Ca₂O₂, Ti₂O₂ at 1.8 Å, O₂ at 2.2 Å", "on_the_relaxed_bare_face": "each element's outermost atom lies at a depth of 0.0 Å for O, 0.2 Å for Ca and 1.9 Å for Ti", "hse06_gap_eV": 4.03, "r2scan_rvv10_gap_without_spin_orbit_coupling_eV": 2.87, "spin_orbit_coupling_included": false, "bare_ionisation_energy_eV": 5.39, "bare_electron_affinity_eV": 1.36}, "film": {"formula": "SnO", "space_group": "P4/nmm", "lattice_lengths_A": [3.797, 3.797, 4.771], "face": "(001)", "cells_in_the_ending": 1, "outer_planes_before_relaxing": "Sn, O₂ at 1.2 Å, Sn at 2.3 Å", "on_the_relaxed_bare_face": "each element's outermost atom lies at a depth of 0.0 Å for Sn and 1.1 Å for O", "note": "The lattice lengths are the unstrained crystal's, and the bare levels the strained film's.", "hse06_gap_eV": 0.24, "r2scan_rvv10_gap_without_spin_orbit_coupling_eV": -0.01, "spin_orbit_coupling_included": true, "bare_ionisation_energy_eV": 4.35, "bare_electron_affinity_eV": 4.1}, "fit": "2 cells of SnO(001) on 1 of Ca₃Ti₂O₇(100), with [1-10] along [010], in 29.4 Å² and 88 atoms; the film is strained by +1.2% and +0.5% in the plane and +0.0% along its normal", "values": {"valence_offset_eV": 1.0, "conduction_offset_eV": -2.79, "work_of_separation_J_per_m2": 0.41, "shortest_distance_across_A": 3.36, "interface_dipole_eV": -0.04, "alignment": "straddling (type I), with the lower conduction edge in SnO and the higher valence edge in SnO"}, "standard_errors": {}, "definitions": {"valence_offset_eV": "The film's valence edge less the substrate's.", "conduction_offset_eV": "The film's conduction edge less the substrate's.", "work_of_separation_J_per_m2": "The energy to part the interface into two relaxed slabs, with the film still strained.", "shortest_distance_across_A": "The shortest distance between an atom of the substrate and one of the film.", "interface_dipole_eV": "How far joining raises the film's levels against the substrate's, from where a common vacuum level puts them."}, "search": ["the learned potential PET-MAD, with D3's dispersion, relaxed 32 placings, and has a work of separation of 0.52 J/m² for this one", "Ca₃Ti₂O₇ ends, before relaxing and in one cell of its face, in Ca₂O₂, Ti₂O₂ at 1.8 Å, O₂ at 2.2 Å", "SnO ends, before relaxing and in one cell of its face, in Sn, O₂ at 1.2 Å, Sn at 2.3 Å"], "other_endings": [], "bonding": "shortest distance across 3.36 Å (Sn–Ca, the film's atom first); contacts within 1.17 times their covalent radii and 0.7 Å of both atoms' shortest: Sn–Ca 6.8 per nm² at 3.36 Å", "structure": {"cell_A": [[5.4, 0.0, 0.0], [0.0, 5.436, 0.0], [0.0, 0.0, 56.0]], "symbols": "O O Ca Ca O O Ti Ti O O Ca Ca O O O O Ti Ti O O Ca Ca O O O O Ca Ca O O Ti Ti O O Ca Ca O O O O Ti Ti O O Ca Ca O O Sn O O Sn Sn O O Sn Sn O O Sn Sn O O Sn Sn O O Sn Sn O O Sn Sn O O Sn Sn O O Sn Sn O O Sn Sn O O Sn", "substrate_atoms": 48, "positions_from_the_learned_potential_A": [[1.7, 2.78, 6.96], [3.7, 0.07, 6.96], [1.46, 0.46, 7.18], [3.95, 3.18, 7.18], [0.25, 4.52, 8.59], [5.15, 1.8, 8.59], [1.35, 2.98, 8.82], [4.05, 0.26, 8.82], [2.46, 1.29, 9.12], [2.95, 4.01, 9.12], [4.04, 2.73, 10.78], [1.36, 0.01, 10.78], [4.43, 0.29, 10.77], [0.97, 3.01, 10.77], [2.91, 4.06, 12.39], [2.49, 1.34, 12.39], [4.05, 0.23, 12.69], [1.35, 2.95, 12.69], [5.19, 1.77, 12.92], [0.21, 4.49, 12.92], [4.01, 3.12, 14.4], [1.39, 0.41, 14.4], [3.71, 0.1, 14.59], [1.69, 2.82, 14.59], [4.39, 2.82, 16.63], [1.01, 0.1, 16.63], [4.09, 0.41, 16.82], [1.31, 3.12, 16.82], [2.91, 4.49, 18.29], [2.49, 1.77, 18.29], [4.05, 2.95, 18.53], [1.35, 0.23, 18.53], [5.19, 1.34, 18.83], [0.21, 4.06, 18.83], [1.34, 2.73, 20.45], [4.06, 0.01, 20.45], [1.73, 0.29, 20.44], [3.66, 3.01, 20.44], [0.24, 4.02, 22.09], [5.15, 1.3, 22.08], [1.34, 0.27, 22.41], [4.05, 2.99, 22.41], [2.45, 1.81, 22.63], [2.95, 4.52, 22.63], [1.26, 3.18, 24.08], [4.13, 0.46, 24.08], [0.99, 0.07, 24.24], [4.41, 2.79, 24.24], [1.36, 0.23, 49.04], [0.01, 1.59, 47.89], [0.01, 4.31, 47.89], [4.06, 0.23, 46.74], [1.36, 0.22, 44.14], [0.01, 1.58, 43.0], [0.01, 4.3, 43.0], [4.06, 0.22, 41.86], [1.36, 0.22, 39.37], [0.01, 1.58, 38.23], [0.01, 4.3, 38.23], [4.06, 0.22, 37.09], [1.36, 0.22, 34.6], [0.01, 1.58, 33.46], [0.01, 4.3, 33.46], [4.06, 0.22, 32.32], [1.35, 0.23, 29.69], [0.0, 1.59, 28.51], [0.0, 4.31, 28.51], [4.05, 0.23, 27.41], [4.06, 2.95, 49.04], [2.71, 4.31, 47.89], [2.71, 1.59, 47.89], [1.36, 2.95, 46.74], [4.06, 2.94, 44.14], [2.71, 4.3, 43.0], [2.71, 1.58, 43.0], [1.36, 2.94, 41.86], [4.06, 2.94, 39.37], [2.71, 4.3, 38.23], [2.71, 1.58, 38.23], [1.36, 2.94, 37.09], [4.06, 2.94, 34.6], [2.71, 4.3, 33.46], [2.71, 1.58, 33.46], [1.36, 2.94, 32.32], [4.06, 2.95, 29.69], [2.7, 4.31, 28.54], [2.7, 1.59, 28.55], [1.37, 2.94, 27.41]], "relaxed_positions_A": [[1.7, 2.78, 6.96], [3.7, 0.07, 6.96], [1.46, 0.46, 7.18], [3.95, 3.18, 7.18], [0.25, 4.52, 8.59], [5.15, 1.8, 8.59], [1.35, 2.98, 8.82], [4.05, 0.26, 8.82], [2.46, 1.29, 9.12], [2.95, 4.01, 9.12], [4.04, 2.73, 10.78], [1.36, 0.01, 10.78], [4.43, 0.29, 10.77], [0.97, 3.01, 10.77], [2.91, 4.06, 12.39], [2.49, 1.34, 12.39], [4.05, 0.23, 12.69], [1.35, 2.95, 12.69], [5.19, 1.77, 12.92], [0.21, 4.49, 12.92], [4.01, 3.12, 14.4], [1.39, 0.41, 14.4], [3.71, 0.1, 14.59], [1.69, 2.82, 14.59], [4.39, 2.82, 16.63], [1.01, 0.1, 16.63], [4.09, 0.41, 16.82], [1.31, 3.12, 16.82], [2.91, 4.49, 18.29], [2.49, 1.77, 18.29], [4.05, 2.95, 18.53], [1.35, 0.23, 18.53], [5.19, 1.34, 18.83], [0.21, 4.06, 18.83], [1.33, 2.72, 20.44], [4.07, 0.0, 20.44], [1.73, 0.29, 20.46], [3.67, 3.01, 20.46], [0.24, 4.03, 22.1], [5.16, 1.31, 22.1], [1.35, 0.26, 22.4], [4.05, 2.98, 22.4], [2.45, 1.81, 22.63], [2.95, 4.53, 22.63], [1.26, 3.18, 24.04], [4.14, 0.46, 24.04], [1.01, 0.08, 24.27], [4.39, 2.79, 24.27], [1.36, 0.21, 48.83], [0.01, 1.57, 47.68], [0.01, 4.29, 47.68], [4.06, 0.21, 46.54], [1.36, 0.2, 43.94], [0.0, 1.56, 42.8], [0.01, 4.28, 42.8], [4.05, 0.2, 41.66], [1.36, 0.2, 39.17], [0.0, 1.56, 38.03], [0.01, 4.28, 38.03], [4.05, 0.2, 36.89], [1.36, 0.2, 34.4], [0.0, 1.56, 33.26], [0.01, 4.28, 33.26], [4.05, 0.2, 32.11], [1.35, 0.2, 29.66], [0.0, 1.56, 28.5], [0.0, 4.27, 28.5], [4.05, 0.19, 27.38], [4.06, 2.93, 48.83], [2.71, 4.29, 47.68], [2.71, 1.57, 47.68], [1.36, 2.93, 46.54], [4.06, 2.92, 43.94], [2.7, 4.28, 42.8], [2.7, 1.56, 42.8], [1.36, 2.92, 41.66], [4.06, 2.92, 39.17], [2.7, 4.28, 38.03], [2.7, 1.56, 38.03], [1.36, 2.92, 36.89], [4.06, 2.92, 34.4], [2.7, 4.28, 33.26], [2.7, 1.56, 33.26], [1.36, 2.92, 32.11], [4.06, 2.92, 29.66], [2.7, 4.27, 28.53], [2.7, 1.56, 28.53], [1.36, 2.91, 27.38]], "largest_force_eV_per_A": 0.047}, "notes_on_the_results": {"warnings": ["r²SCAN all but closes SnO's gap, so its edges are less sure."]}, "run_times": ["structure search with the learned potential PET-MAD and D3 (88 atoms): 111 s on 16 vCPUs (Intel Xeon).", "r²SCAN+rVV10 potentials and edges of a bulk crystal in our DFT code, 2 runs (4 to 24 atoms): 7 to 9 s each on 16 vCPUs (AMD EPYC, Intel Xeon).", "HSE06 band edges of a bulk crystal in our DFT code (24 atoms): 19 s on 60 vCPUs (AMD EPYC).", "HSE06 band edges of a bulk crystal in our DFT code (4 atoms): 8 s on 16 vCPUs (AMD EPYC).", "r²SCAN+rVV10 relaxation of a slab in our DFT code, 3 runs (40 to 88 atoms): 43 to 959 s each on 16 vCPUs (AMD EPYC, Intel Xeon).", "r²SCAN+rVV10 single point of a slab in our DFT code, 3 runs (40 to 88 atoms): 24 to 183 s each on 16 vCPUs (AMD EPYC, Intel Xeon)."]}